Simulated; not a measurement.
{"property": "local vibrational modes of a defect", "host": "hexagonal La₂O₃", "formula": "La2O3", "defect": "N on a site of O paired with Si on a site of La", "symbol": "N_O–Si_La", "charge": "-2", "space_group_of_the_host": "P-3m1", "series": ["Local modes of N on a site of O paired with another defect, in hexagonal La₂O₃", "Local modes of N_O–Si_La in hexagonal La₂O₃, by charge", "Local modes of N_O–Si_La(-2) across hosts"], "method": "Every value is calculated by DFT, and not measured, in the plane-wave PAW program VASP 6.6.1, and is in the meta-GGA r²SCAN unless it's under another method's name. The cell has 70 sites, on the lattice of r²SCAN in our DFT code, with one mean-value k-point, a cutoff of 500 eV and the PAW files La_GW, N_GW_new, O_GW_new and Si. Its charge has a uniform background, and its forces no correction for that. Each run began with a rough one in PBEsol, from neutral atoms, whose mismatch in charge can set off a BRMIX warning there. The form and spin that it starts from were the lowest at this charge in HSE06, in a search of many sites, shapes and spins in our DFT code, on an earlier build, in which this charge is stable for some Fermi levels. That leaves out states whose carrier spreads into the host's bands. Such a search misses a lower form in about 4% of cases. r²SCAN relaxed that start, and moved each light atom (Si#2 and N#1) by ±0.02 Å along three axes. The other force constants began as the perfect supercell's in r²SCAN, with guessed springs for new bonds. Those that a local mode needs were then calculated, by further moves along it, until at least 95% of it lay along calculated moves. That analysis is by our own code. To compare methods, the screened hybrid HSE06 and the GGAs PBEsol and RPBE were each set to relax the defect in that cell, and to move it there along the highest of those modes, up to three (only the highest of a degenerate set), allowing for a small change in their shape. All keep that one lattice. Each method's own would change its values. There is no dispersion term, spin–orbit coupling, temperature or zero-point expansion of the lattice.", "lab_check": "For modes of heavier atoms, r²SCAN passed a check against 45 measured lines in semiconductors, with none in an oxide. It found no mode for one. Its harmonic values of the rest were 2.0% off on average and 9% at worst, and its changes between defects in one host were 8% off, with the right sign in 269 of the 270 that were over 3%. HSE06 was about 2% off, and PBEsol and RPBE 3 to 4% too low. Over both H and heavier atoms, 45 isotope shifts were 4.6% off. Most of the measured lines were read in abstracts, reviews and tables, and no mode in a gap of the host's bands was among them.", "known_error": "In 95 defects in oxides, nitrides and other crystals with wide gaps, a cell of about twice this size changed local modes by 0.5% on average and 2.6% at most, but for one that relaxed otherwise. A 2×2×2 k-mesh changed those of about 120 defects by 0.2% on average and 3% at most. Harder PAW files at 950 eV changed 115 defects' modes by 0.5% on average and 7% at most. Moving every atom changed three defects' by at most 0.2%. A mode near a band's edge can count as local in one cell and not in another, and one can be missed if it's weakly localised, above all in a gap, or if it lies mostly on a displaced neighbour. Under 1,000 cm⁻¹ HSE06's values, which come from its forces, are now and then rough. ", "definitions": "A local mode here lies outside the perfect crystal's phonon bands (over 1% above their top, or in a gap and 2.5% clear of them), and has at least 30% of its kinetic energy on the light atoms and their neighbours. The defect's other atoms may have modes of their own, which are given apart, and only where they were calculated and lie over 2% above the bands. The point group is that of the atoms within about 3 Å of the defect, to 0.05 Å. Modes that it makes degenerate are given as one, at their mean, since the cell's shape and its k-points can split them, and can lower the point group too. Wavenumbers are harmonic unless they're called anharmonic, and are for each element's commonest isotope. Whether a mode shows in infrared absorption or Raman scattering isn't calculated. A light atom's force constants and own wavenumbers are with every other atom held, along its three principal axes, and aren't lines of a spectrum. Its quartiles are those of the wavenumbers among which its kinetic energy along that axis is shared once all atoms move. Inside the host's bands these are rough, since they rest mostly on the perfect crystal's force constants, and are no sharp lines. A small v is a vacancy.", "structure_in_r²SCAN": {"shape": "One N lies on a 6-fold site of O, with 1 Si at 1.80 Å, 5 La at 2.56 to 2.89 Å and 5 O at 2.78 to 3.21 Å. One Si lies between the sites, with 2 O at 1.76 Å, 1 N at 1.80 Å and 4 La at 3.21 to 3.24 Å. A 7-fold site of La is empty, 2.81 Å from the N and 1.01 Å from the Si. Those two atoms are 1.80 Å apart. Of the host's other atoms, these have drawn together: O–La from 3.68 to 2.70 Å.", "point_group": "C1, but within 0.15 Å of Cs", "atoms_Å": {"N#1": "0.000 0.000 0.000", "Si#2": "1.327 0.770 -0.949", "O#3": "1.894 -0.553 -1.959", "O#4": "0.476 1.933 -1.960", "La#5": "0.068 -2.168 -1.357", "La#6": "-1.833 1.167 -1.379", "La#7": "-1.762 -1.028 1.648", "La#8": "2.156 -0.972 1.651", "La#9": "0.273 2.377 1.629", "O#10": "-1.892 -1.082 -2.119", "O#11": "-1.671 1.229 2.346", "O#12": "2.184 1.283 -4.687"}, "largest_force_left_eV/Å": 0.006}, "electrons_in_r²SCAN": {"net_spin_μB": 0, "least_gap_within_one_spin_at_the_k_point_eV": 1.71, "energies_of_other_net_spins_above_it_unrelaxed_eV": {"2 μB": 1.86}}, "top_of_the_host's_phonon_bands_in_r²SCAN": "552 cm⁻¹, from the force constants of a perfect cell of 120 sites. Those lack the long-range field of the longest longitudinal optical waves, which may lie higher, or in a gap. Without that field a gap among the optical bands can also close, and a mode in it then isn't listed.", "local_modes": [{"r²SCAN_wavenumber_cm⁻¹": 660, "degeneracy": 1, "lies": "20% above the host's phonon bands", "motion": "It mainly stretches Si#2–N#1.", "shares_of_its_kinetic_energy": {"N#1": 0.72, "Si#2": 0.15, "O#3": 0.04, "O#4": 0.03}, "moves_for_a_longest_of_1": {"N#1": "-0.74 -0.42 0.53", "Si#2": "0.27 0.17 -0.08", "O#3": "0.08 -0.16 -0.13", "O#4": "-0.09 0.12 -0.11", "O#11": "0.00 -0.11 -0.06"}, "changes_of_bonds_with_those_moves": {"Si#2–O#3": 0.21, "Si#2–O#4": 0.16, "N#1–Si#2": 1.31, "Si#2–La#6": 0.23, "Si#2–La#5": 0.25, "N#1–La#7": -0.99, "N#1–O#3": 0.97, "N#1–O#4": 0.94, "N#1–La#8": 0.11, "N#1–La#9": 0.11, "N#1–O#10": -0.27, "N#1–O#11": -0.71}, "direction_of_N#1's_move": "58° from the c axis", "isotopes_in_r²SCAN": [{"change": "³⁰Si in place of ²⁸Si at Si#2", "wavenumber_cm⁻¹": 657, "shift_cm⁻¹": -3.3}, {"change": "¹⁵N in place of ¹⁴N at N#1", "wavenumber_cm⁻¹": 644, "shift_cm⁻¹": -15.7}], "by_method_cm⁻¹": {"r²SCAN": 660, "HSE06": 680, "PBEsol": 645, "RPBE": 636}, "methods'_range_as_%_of_their_mean": 6.6}, {"r²SCAN_wavenumber_cm⁻¹": 612, "degeneracy": 1, "lies": "11% above the host's phonon bands", "motion": "It mainly stretches O#3–Si#2.", "shares_of_its_kinetic_energy": {"O#3": 0.43, "Si#2": 0.34, "O#12": 0.04, "O#4": 0.04}, "moves_for_a_longest_of_1": {"N#1": "0.12 -0.06 -0.10", "Si#2": "-0.31 0.51 0.30", "O#3": "0.35 -0.65 -0.68", "O#4": "0.15 -0.22 0.13", "O#10": "0.04 -0.08 -0.04", "O#11": "-0.03 0.03 0.05", "O#12": "0.08 -0.29 0.01"}, "changes_of_bonds_with_those_moves": {"Si#2–O#3": 1.64, "Si#2–O#4": -0.61, "N#1–Si#2": -0.28, "Si#2–La#6": -0.35, "Si#2–La#9": -0.61, "Si#2–La#5": 0.39, "Si#2–La#8": 0.11, "N#1–La#5": -0.12, "N#1–La#7": 0.11, "N#1–O#3": 0.68, "N#1–O#4": -0.27, "N#1–O#11": 0.23}, "direction_of_Si#2's_move": "64° from the c axis", "isotopes_in_r²SCAN": [{"change": "³⁰Si in place of ²⁸Si at Si#2", "wavenumber_cm⁻¹": 606, "shift_cm⁻¹": -6.7}, {"change": "¹⁸O in place of ¹⁶O at O#3", "wavenumber_cm⁻¹": 595, "shift_cm⁻¹": -17.8}], "by_method_cm⁻¹": {"r²SCAN": 612, "HSE06": 615, "PBEsol": 577, "RPBE": 585}, "methods'_range_as_%_of_their_mean": 6.4}, {"r²SCAN_wavenumber_cm⁻¹": 604, "degeneracy": 1, "lies": "9% above the host's phonon bands", "motion": "It mainly stretches O#4–Si#2.", "shares_of_its_kinetic_energy": {"O#4": 0.44, "Si#2": 0.31, "O#3": 0.06, "O#12": 0.02}, "moves_for_a_longest_of_1": {"N#1": "0.02 0.09 -0.16", "Si#2": "0.16 -0.28 0.54", "O#3": "0.10 -0.15 -0.30", "O#4": "-0.36 0.60 -0.72", "O#10": "-0.03 0.05 -0.08", "O#11": "-0.06 0.06 0.10", "O#12": "-0.20 0.06 0.03"}, "changes_of_bonds_with_those_moves": {"Si#2–O#3": 0.37, "Si#2–O#4": 1.55, "N#1–Si#2": -0.43, "Si#2–La#6": 0.26, "Si#2–La#9": -0.26, "Si#2–La#5": -0.13, "Si#2–La#8": -0.65, "N#1–La#6": -0.12, "N#1–La#7": 0.13, "N#1–O#3": 0.21, "N#1–O#4": 0.68, "N#1–O#11": 0.22}, "direction_of_Si#2's_move": "30° from the c axis", "isotopes_in_r²SCAN": [{"change": "³⁰Si in place of ²⁸Si at Si#2", "wavenumber_cm⁻¹": 598, "shift_cm⁻¹": -6.1}, {"change": "¹⁸O in place of ¹⁶O at O#4", "wavenumber_cm⁻¹": 589, "shift_cm⁻¹": -15.4}], "by_method_cm⁻¹": {"r²SCAN": 604, "HSE06": 608, "PBEsol": 568, "RPBE": 578}, "methods'_range_as_%_of_their_mean": 6.7}], "light_atoms_in_r²SCAN": [{"atom": "Si#2", "neighbours_Å": {"O#3": 1.758, "O#4": 1.76, "N#1": 1.804, "La#6": 3.214, "La#9": 3.216, "La#5": 3.223, "La#8": 3.237}, "principal_axes": [{"axis": "-0.51 0.86 0.09", "force_constant_eV/Å²": 20.3, "own_wavenumber_cm⁻¹": 444, "quartiles_cm⁻¹": [230, 400, 610]}, {"axis": "-0.30 -0.07 -0.95", "force_constant_eV/Å²": 19.2, "own_wavenumber_cm⁻¹": 431, "quartiles_cm⁻¹": [250, 410, 600]}, {"axis": "0.81 0.51 -0.29", "force_constant_eV/Å²": 17.1, "own_wavenumber_cm⁻¹": 408, "quartiles_cm⁻¹": [220, 330, 520]}]}, {"atom": "N#1", "neighbours_Å": {"Si#2": 1.804, "La#5": 2.559, "La#6": 2.574, "La#7": 2.622, "O#3": 2.78, "O#4": 2.794, "La#8": 2.884, "La#9": 2.895, "O#10": 3.04, "O#11": 3.132}, "principal_axes": [{"axis": "-0.69 -0.39 0.61", "force_constant_eV/Å²": 17.7, "own_wavenumber_cm⁻¹": 586, "quartiles_cm⁻¹": [520, 660, 660]}, {"axis": "0.17 0.73 0.66", "force_constant_eV/Å²": 7.61, "own_wavenumber_cm⁻¹": 385, "quartiles_cm⁻¹": [280, 320, 510]}, {"axis": "-0.70 0.56 -0.44", "force_constant_eV/Å²": 7.32, "own_wavenumber_cm⁻¹": 377, "quartiles_cm⁻¹": [260, 340, 490]}]}], "bonds_by_method_Å": {"mean from Si#2 to O#3 and O#4": {"r²SCAN": 1.759, "HSE06": 1.761, "PBEsol": 1.782, "RPBE": 1.78}, "N#1–Si#2": {"r²SCAN": 1.804, "HSE06": 1.803, "PBEsol": 1.812, "RPBE": 1.822}}, "host_crystal": {"primitive_cell_Å": ["3.9352 0.0000 0.0000", "-1.9676 3.4080 0.0000", "0.0000 0.0000 6.1270"], "supercell_matrices": {"70 sites": [[2, -1, 0], [-1, -3, -1], [1, 3, -1]]}}, "run_times": ["r²SCAN relaxation, force constants and local modes, in VASP, in the small cell (70 atoms): 12,174 s on 16 vCPUs (AMD EPYC).", "HSE06 relaxation and displacements, in VASP, in the small cell (70 atoms): 11,416 s on 32 vCPUs (AMD EPYC).", "PBEsol relaxation and displacements, in VASP, in the small cell, begun again by direct minimisation as density mixing had failed (70 atoms): 4,467 s on 16 vCPUs (AMD EPYC).", "RPBE relaxation and displacements, in VASP, in the small cell (70 atoms): 2,274 s on 16 vCPUs (AMD EPYC).", "r²SCAN single point at another spin, in VASP, in the small cell (70 atoms): 318 s on 16 vCPUs (AMD EPYC)."]}